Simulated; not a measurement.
{"series": "Wet etching by OH⁻, with no further water molecules: MH₂ with two M′H₃ groups, one of which leaves", "what_changes": "the elements M and M′", "about": "These values are gathered from the members' own records, and the series may have further members that aren't given here. A pair of members is compared in the methods that have both. The methods disagree on it if two put it in opposite orders, each by more than any stated margin, and it's otherwise too close to tell if one is within that margin. Signs are counted likewise. A percentage is null where the mean size is within the margin. Agreement between methods doesn't show that they're right.", "quantities": [{"quantity": "the free-energy barrier at 25 °C, in kJ/mol, as the largest rise from the separate reactants, their complex or an intermediate", "methods_and_checks": ["Each cluster is a free molecule, whose name gives the bond that breaks after a dash, or as atoms 1 and 2 of its SMILES, and one step's rate isn't a film's etch rate. The functionals' values are def2-TZVPD single points by PySCF 2.15.1, in SMD water unless another continuum is named, on B3LYP-D4's structures, which a learned potential proposed, and with B3LYP-D4's vibrations. Any CCSD(T) is Psi4 1.11's DLPNO, with MP2's correction to the basis limit and ωB97M-V's solvation. The separate reactants are the cluster alone, and the etchant with its waters, each at 1 mol/L but for water, which is pure. Every method's barrier is along the path whose top is the lowest found by ωB97M-V, though it may start from a minimum beside that path, and every method's highest free energy is on that same path, which needn't be the lowest by the other methods. These calculations missed their check against measurements. ωB97M-V's barriers are 13 kJ/mol (17%) off on average for molecules in water, and order 49 of 53 clearly different pairs rightly, but its differences are about as far off as the measured ones are large. Against films' etch rates it's 27 kJ/mol (30%) off for Si, Ge and their compounds, and 44 (54%) too low for metals' oxides. It orders only 24 of 35 clear pairs of films rightly, and wrongly makes nitride faster than silica in dilute HF, and Ge slower than Si in H₂O₂.", "The continuum alone hydrates a small ion too weakly, so with few waters the separate reactants lie too high, by tens of kJ/mol where there are none, and the levels above them are too low. The barrier can still be much higher, with so little water to carry a proton or hydrate the group that leaves.", "Water's own path also runs in such a bath, so a barrier above water's doesn't mean that this etchant slows the step."], "members": [{"member": "SiH₂(SiH₃)–SiH₃", "note": "Associative.", "ωB97M-V": 28.3, "PBE0-D3(BJ)": 32.3, "r²SCAN-D4": 25.9, "LC-ωPBE-D3(BJ)": 33.7, "CCSD(T)": 31.6, "ωB97M-V in C-PCM": 22.6}, {"member": "SiH₂(GeH₃)–GeH₃", "note": "Associative.", "ωB97M-V": 27.4, "PBE0-D3(BJ)": 31.4, "r²SCAN-D4": 25.1, "LC-ωPBE-D3(BJ)": 33.3, "CCSD(T)": 33.4, "ωB97M-V in C-PCM": 28.0}, {"member": "GeH₂(SiH₃)–SiH₃", "note": "Direct.", "ωB97M-V": 77.8, "PBE0-D3(BJ)": 71.9, "r²SCAN-D4": 68.8, "LC-ωPBE-D3(BJ)": 86.6, "CCSD(T)": 83.4, "ωB97M-V in C-PCM": 54.1}, {"member": "GeH₂(GeH₃)–GeH₃", "note": "Associative.", "ωB97M-V": 72.3, "PBE0-D3(BJ)": 66.1, "r²SCAN-D4": 57.2, "LC-ωPBE-D3(BJ)": 87.6, "CCSD(T)": 80.7, "ωB97M-V in C-PCM": 50.7}], "agreement": {"margin": 4.0, "all methods": {"on_each_member's_sign": {"agree": 4, "disagree": 0}, "on_each_pair's_order": {"agree": 4, "disagree": 0, "too_close_to_tell": 2}}, "PBE0-D3(BJ) against ωB97M-V": {"on_each_member's_sign": {"agree": 4, "disagree": 0}, "on_each_pair's_order": {"agree": 5, "disagree": 0, "too_close_to_tell": 1}, "mean_difference": -1.02, "mean_absolute_difference_as_percent_of_the_mean_size": 9.8, "mean_absolute_difference_in_changes_between_members_as_percent_of_their_mean_size": 20.7}, "r²SCAN-D4 against ωB97M-V": {"on_each_member's_sign": {"agree": 4, "disagree": 0}, "on_each_pair's_order": {"agree": 5, "disagree": 0, "too_close_to_tell": 1}, "mean_difference": -7.2, "mean_absolute_difference_as_percent_of_the_mean_size": 14.0, "mean_absolute_difference_in_changes_between_members_as_percent_of_their_mean_size": 23.1}, "LC-ωPBE-D3(BJ) against ωB97M-V": {"on_each_member's_sign": {"agree": 4, "disagree": 0}, "on_each_pair's_order": {"agree": 4, "disagree": 0, "too_close_to_tell": 2}, "mean_difference": 8.85, "mean_absolute_difference_as_percent_of_the_mean_size": 17.2, "mean_absolute_difference_in_changes_between_members_as_percent_of_their_mean_size": 16.7}, "CCSD(T) against ωB97M-V": {"on_each_member's_sign": {"agree": 4, "disagree": 0}, "on_each_pair's_order": {"agree": 4, "disagree": 0, "too_close_to_tell": 2}, "mean_difference": 5.83, "mean_absolute_difference_as_percent_of_the_mean_size": 11.3, "mean_absolute_difference_in_changes_between_members_as_percent_of_their_mean_size": 8.0}, "ωB97M-V in C-PCM against ωB97M-V": {"on_each_member's_sign": {"agree": 4, "disagree": 0}, "on_each_pair's_order": {"agree": 4, "disagree": 0, "too_close_to_tell": 2}, "mean_difference": -12.6, "mean_absolute_difference_as_percent_of_the_mean_size": 25.1, "mean_absolute_difference_in_changes_between_members_as_percent_of_their_mean_size": 45.5}}}, {"quantity": "the path's highest free energy above the separate reactants at 25 °C, in kJ/mol", "methods_and_checks": ["Each cluster is a free molecule, whose name gives the bond that breaks after a dash, or as atoms 1 and 2 of its SMILES, and one step's rate isn't a film's etch rate. The functionals' values are def2-TZVPD single points by PySCF 2.15.1, in SMD water unless another continuum is named, on B3LYP-D4's structures, which a learned potential proposed, and with B3LYP-D4's vibrations. Any CCSD(T) is Psi4 1.11's DLPNO, with MP2's correction to the basis limit and ωB97M-V's solvation. The separate reactants are the cluster alone, and the etchant with its waters, each at 1 mol/L but for water, which is pure. Every method's barrier is along the path whose top is the lowest found by ωB97M-V, though it may start from a minimum beside that path, and every method's highest free energy is on that same path, which needn't be the lowest by the other methods. These calculations missed their check against measurements. ωB97M-V's barriers are 13 kJ/mol (17%) off on average for molecules in water, and order 49 of 53 clearly different pairs rightly, but its differences are about as far off as the measured ones are large. Against films' etch rates it's 27 kJ/mol (30%) off for Si, Ge and their compounds, and 44 (54%) too low for metals' oxides. It orders only 24 of 35 clear pairs of films rightly, and wrongly makes nitride faster than silica in dilute HF, and Ge slower than Si in H₂O₂.", "The continuum alone hydrates a small ion too weakly, so with few waters the separate reactants lie too high, by tens of kJ/mol where there are none, and the levels above them are too low. The barrier can still be much higher, with so little water to carry a proton or hydrate the group that leaves.", "Water's own path also runs in such a bath, so a barrier above water's doesn't mean that this etchant slows the step."], "members": [{"member": "SiH₂(SiH₃)–SiH₃", "ωB97M-V": 28.3, "PBE0-D3(BJ)": 32.3, "r²SCAN-D4": 25.9, "LC-ωPBE-D3(BJ)": 33.7, "CCSD(T)": 31.6, "ωB97M-V in C-PCM": 22.6}, {"member": "SiH₂(GeH₃)–GeH₃", "ωB97M-V": 27.4, "PBE0-D3(BJ)": 31.4, "r²SCAN-D4": 25.1, "LC-ωPBE-D3(BJ)": 33.3, "CCSD(T)": 33.4, "ωB97M-V in C-PCM": 18.0}, {"member": "GeH₂(SiH₃)–SiH₃", "ωB97M-V": 77.8, "PBE0-D3(BJ)": 71.9, "r²SCAN-D4": 68.8, "LC-ωPBE-D3(BJ)": 86.6, "CCSD(T)": 83.4, "ωB97M-V in C-PCM": 54.1}, {"member": "GeH₂(GeH₃)–GeH₃", "ωB97M-V": 72.3, "PBE0-D3(BJ)": 66.1, "r²SCAN-D4": 57.2, "LC-ωPBE-D3(BJ)": 87.6, "CCSD(T)": 80.7, "ωB97M-V in C-PCM": 43.2}], "agreement": {"margin": 4.0, "all methods": {"on_each_member's_sign": {"agree": 4, "disagree": 0}, "on_each_pair's_order": {"agree": 4, "disagree": 0, "too_close_to_tell": 2}}, "PBE0-D3(BJ) against ωB97M-V": {"on_each_member's_sign": {"agree": 4, "disagree": 0}, "on_each_pair's_order": {"agree": 5, "disagree": 0, "too_close_to_tell": 1}, "mean_difference": -1.02, "mean_absolute_difference_as_percent_of_the_mean_size": 9.8, "mean_absolute_difference_in_changes_between_members_as_percent_of_their_mean_size": 20.7}, "r²SCAN-D4 against ωB97M-V": {"on_each_member's_sign": {"agree": 4, "disagree": 0}, "on_each_pair's_order": {"agree": 5, "disagree": 0, "too_close_to_tell": 1}, "mean_difference": -7.2, "mean_absolute_difference_as_percent_of_the_mean_size": 14.0, "mean_absolute_difference_in_changes_between_members_as_percent_of_their_mean_size": 23.1}, "LC-ωPBE-D3(BJ) against ωB97M-V": {"on_each_member's_sign": {"agree": 4, "disagree": 0}, "on_each_pair's_order": {"agree": 4, "disagree": 0, "too_close_to_tell": 2}, "mean_difference": 8.85, "mean_absolute_difference_as_percent_of_the_mean_size": 17.2, "mean_absolute_difference_in_changes_between_members_as_percent_of_their_mean_size": 16.7}, "CCSD(T) against ωB97M-V": {"on_each_member's_sign": {"agree": 4, "disagree": 0}, "on_each_pair's_order": {"agree": 4, "disagree": 0, "too_close_to_tell": 2}, "mean_difference": 5.83, "mean_absolute_difference_as_percent_of_the_mean_size": 11.3, "mean_absolute_difference_in_changes_between_members_as_percent_of_their_mean_size": 8.0}, "ωB97M-V in C-PCM against ωB97M-V": {"on_each_member's_sign": {"agree": 4, "disagree": 0}, "on_each_pair's_order": {"agree": 5, "disagree": 0, "too_close_to_tell": 1}, "mean_difference": -17.0, "mean_absolute_difference_as_percent_of_the_mean_size": 33.0, "mean_absolute_difference_in_changes_between_members_as_percent_of_their_mean_size": 43.3}}}]}